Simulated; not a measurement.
{"subject": "Diffusion of the Al vacancy along the coincidence interface of NiAl(110) with Ta-terminated WC-type TaN(0001)", "series": ["Vacancies, alone or with a guest, diffusing along the coincidence interface of NiAl(110) with Ta-terminated WC-type TaN(0001), in which the moving element changes", "Diffusion of the Al vacancy along interfaces of NiAl (CsCl type), in which the liner or cap changes"], "method": "Plane-wave PAW r²SCAN, at a cutoff of 510 eV, with no spin–orbit coupling, zero-point energy, tunnelling or entropy. The periodic cell has 296 sites and one defect, 11.8 Å from its images. Its size is fixed, as are the atoms at its second interface, 12.5 Å away through the NiAl and 11.0 Å on the other side. The perfect crystal's cell has 128 sites, and meshes that are about as dense. A learned potential proposed the defect's forms and the hops between them, some of several atoms at once, from 4.5 Å into the NiAl, where heights are negative, to 1.0 Å beyond the interface. An optimiser of ours then relaxed on r²SCAN's forces the forms that might be lowest, and the forms and saddles of the lowest routes, aiming at 0.03 eV/Å, on 3 k-points and with a Gaussian smearing of 0.25 eV. Those runs had no spin. Hops in which atoms pass from site to site in a ring round the cell, or that take an antisite about half its width from the rest of the defect, were left out. Each relaxed hop was traced from end to end, in steps that move no atom by more than about 1 Å, so a short one may have no points but its ends and its top. No frequencies were calculated. Each energy is a single point on 17 k-points, with a search for lower electronic states, extrapolated from a smearing of 0.15 eV. There the program solves a few k-points and interpolates to the rest, and the search's trials take a coarser mesh. The other methods are such single points on r²SCAN's deciding structures, on 17 k-points, scaled to their own volume of NiAl: PBEsol (480 eV, lengths × 0.9993) and RPBE (480 eV, lengths × 1.0186). Lengths, charges and moments are r²SCAN's. A route is a chain of hops that carries the defect on without end, at least partly along the named direction, and its migration barrier is its highest point over that defect's lowest form. Either element could hop into the vacancy, making antisites near it (up to three in the search's starts), so the defect is any such group that lacks one Al atom, and it travels whole. Routes that need a second vacancy are left out. The clean interface has the crystal's composition, and a strongly bound defect may mean that a real one doesn't. Each migration barrier counts from the lowest state in its own cell, so where the interface binds the mover it can have a higher one than the crystal and still carry more.", "known_errors": "In random cases without a gap, a second search, twice as hard and on another potential, changed the easiest direction's value by 0.03 eV on average (2% of the mean value), and by over 0.1 eV in 4 of 32, and the other direction's by 0.02 eV on average (1% of the mean value), and by over 0.1 eV in 3 of 32. In tests, mostly of metals' grain boundaries, a new search in a cell of about twice the area changed the easiest direction's value by 0.15 eV on average (8% of the mean value), and by over 0.1 eV in 7 of 12, and the other direction's by 0.13 eV on average (6% of the mean value), and by over 0.1 eV in 3 of 11. One ordered boundary or interface at 0 K isn't a real one, which is more disordered and has many routes. ", "lab_check": "This sort missed its lab check, of activation energies along wires' interfaces. Differences between liners or caps were off by 0.39 eV, or 128% of their measured size. Real liners and caps are often amorphous, and ours are crystals.", "clean_interface": {"method": "r²SCAN", "surface_cells_of_wire_and_partner": [13, 20], "angle_between_their_shortest_lattice_vectors_deg": 16.1, "wire_strain_percent": 0, "partner_principal_strains_percent": [1.5, -0.6], "wire_thickness_A": 12.5, "partner_thickness_A": 11.0, "wire_atoms_in_a_full_layer": 26, "wire_atoms_added_at_the_interface": 0, "wires_outer_layers": [{"atoms": 26, "spacing_from_the_partners_first_layer_A": 2.31}], "pairs_across_the_interface": {"Al-N": {"shortest_A": 3.79}, "Al-Ta": {"shortest_A": 2.63, "within_3.49_A": {"pairs_per_nm2": 24.5, "mean_A": 2.92}}, "Ni-N": {"shortest_A": 3.62}, "Ni-Ta": {"shortest_A": 2.47, "within_3.53_A": {"pairs_per_nm2": 26.5, "mean_A": 2.9}}}, "work_of_separation_J_m2": 4.13, "work_of_parting_one_layer_within_the_wire_J_m2": 3.11, "found_by": "learned potentials' searches over translations and the number of the wire's formula units, with the lowest forms relaxed in r²SCAN. The orientation and termination were chosen, and the interface was kept sharp."}, "doubts": ["Some of these results are doubtful; see the notes after them."], "in_the_perfect_crystal": [{"defect": "the Al vacancy", "searched": {"PET-MAD": {"starts": 131, "forms": 92, "paths": 48}, "r²SCAN": {"forms": 8, "paths": 1}}, "forms": [{"form": "A", "antisites": ["Ni on Al, 2.5 Å from the empty site"], "element_of_the_empty_site": "Ni", "emptiest_Ni_site_before_it_was_emptied": {"neighbours_A": {"Al": [2.48, 2.48, 2.48, 2.48, 2.48, 2.48, 2.48, 2.48], "Ni": [2.86, 2.86, 2.86, 2.86, 2.86, 2.86]}, "next_atom_beyond_those_A": 4.05, "Voronoi_volume_A3": 11.7}, "nearest_atom_to_that_site_now_A": 2.33, "over_the_lowest_form_eV": {"r²SCAN": 0.0}}, {"form": "B", "antisites": ["Ni on Al, 4.7 Å from the empty site"], "element_of_the_empty_site": "Ni", "emptiest_Ni_site_before_it_was_emptied": {"neighbours_A": {"Al": [2.48, 2.48, 2.48, 2.48, 2.48, 2.48, 2.48, 2.48], "Ni": [2.86, 2.86, 2.86, 2.86, 2.86, 2.86]}, "next_atom_beyond_those_A": 4.05, "Voronoi_volume_A3": 11.7}, "nearest_atom_to_that_site_now_A": 2.42, "over_the_lowest_form_eV": {"r²SCAN": 0.09}}, {"form": "C", "emptiest_Al_site_before_it_was_emptied": {"neighbours_A": {"Ni": [2.48, 2.48, 2.48, 2.48, 2.48, 2.48, 2.48, 2.48], "Al": [2.86, 2.86, 2.86, 2.86, 2.86, 2.86]}, "next_atom_beyond_those_A": 4.05, "Voronoi_volume_A3": 11.7}, "nearest_atom_to_that_site_now_A": 2.45, "over_the_lowest_form_eV": {"r²SCAN": 0.48}}, {"form": "D", "antisites": ["Al on Ni, 5.0 Å from the empty site", "Ni on Al, 2.5 Å from the empty site", "Ni on Al, 4.7 Å from the empty site"], "element_of_the_empty_site": "Ni", "emptiest_Ni_site_before_it_was_emptied": {"neighbours_A": {"Al": [2.48, 2.48, 2.48, 2.48, 2.48, 2.48, 2.48, 2.48], "Ni": [2.86, 2.86, 2.86, 2.86, 2.86, 2.86]}, "next_atom_beyond_those_A": 4.05, "Voronoi_volume_A3": 11.7}, "nearest_atom_to_that_site_now_A": 2.07, "over_the_lowest_form_eV": {"r²SCAN": 1.7}}, {"form": "E", "antisites": ["Al on Ni, 4.0 Å from the empty site", "Ni on Al, 2.5 Å from the empty site", "Ni on Al, 4.7 Å from the empty site"], "element_of_the_empty_site": "Ni", "emptiest_Ni_site_before_it_was_emptied": {"neighbours_A": {"Al": [2.48, 2.48, 2.48, 2.48, 2.48, 2.48, 2.48, 2.48], "Ni": [2.86, 2.86, 2.86, 2.86, 2.86, 2.86]}, "next_atom_beyond_those_A": 4.05, "Voronoi_volume_A3": 11.7}, "nearest_atom_to_that_site_now_A": 2.27, "over_the_lowest_form_eV": {"r²SCAN": 1.79}}, {"form": "F", "antisites": ["Al on Ni, 4.0 Å from the empty site", "Ni on Al, 2.5 Å from the empty site", "Ni on Al, 4.7 Å from the empty site"], "element_of_the_empty_site": "Ni", "emptiest_Ni_site_before_it_was_emptied": {"neighbours_A": {"Al": [2.48, 2.48, 2.48, 2.48, 2.48, 2.48, 2.48, 2.48], "Ni": [2.86, 2.86, 2.86, 2.86, 2.86, 2.86]}, "next_atom_beyond_those_A": 4.05, "Voronoi_volume_A3": 11.7}, "nearest_atom_to_that_site_now_A": 2.23, "over_the_lowest_form_eV": {"r²SCAN": 1.84}}, {"form": "G", "antisites": ["Al on Ni, 5.0 Å from the empty site", "Ni on Al, 4.7 Å from the empty site", "Ni on Al, 4.7 Å from the empty site"], "element_of_the_empty_site": "Ni", "emptiest_Ni_site_before_it_was_emptied": {"neighbours_A": {"Al": [2.48, 2.48, 2.48, 2.48, 2.48, 2.48, 2.48, 2.48], "Ni": [2.86, 2.86, 2.86, 2.86, 2.86, 2.86]}, "next_atom_beyond_those_A": 4.05, "Voronoi_volume_A3": 11.7}, "nearest_atom_to_that_site_now_A": 2.18, "over_the_lowest_form_eV": {"r²SCAN": 1.9}}, {"form": "H", "antisites": ["Al on Ni, 4.0 Å from the empty site", "Ni on Al, 4.7 Å from the empty site", "Ni on Al, 4.7 Å from the empty site"], "element_of_the_empty_site": "Ni", "emptiest_Ni_site_before_it_was_emptied": {"neighbours_A": {"Al": [2.48, 2.48, 2.48, 2.48, 2.48, 2.48, 2.48, 2.48], "Ni": [2.86, 2.86, 2.86, 2.86, 2.86, 2.86]}, "next_atom_beyond_those_A": 4.05, "Voronoi_volume_A3": 11.7}, "nearest_atom_to_that_site_now_A": 2.38, "over_the_lowest_form_eV": {"r²SCAN": 1.95}}], "main_hops": [{"hop": 1, "between_forms": ["C", "C"], "atoms_that_move_A": [["Al", 2.81]], "Al_at_the_top": {"neighbours_A": {"Ni": [2.29, 2.29, 2.29, 2.29]}, "next_atom_beyond_those_A": 3.16, "Voronoi_volume_A3": 15.6, "Bader_charge_e": 1.86}, "top_over_its_two_ends_eV": {"r²SCAN": [1.51, 1.51]}, "top_over_the_lowest_form_eV": {"r²SCAN": 1.99}}], "lowest_route_in_any_direction": {"hops_in_a_repeat": 1, "repeat_A": 2.86, "highest_hop": 1, "migration_barrier_eV": {"r²SCAN": 1.99, "PBEsol": 1.91, "RPBE": 1.65}}}], "at_the_interface": [{"defect": "the Al vacancy", "searched": {"PET-MAD": {"starts": 810, "forms": 284, "paths": 367}, "r²SCAN": {"forms": 22, "paths": 13, "further_tops_looked_at": 8}}, "forms": [{"form": "A", "antisites": ["Ni on Al, 2.4 Å from the empty site"], "element_of_the_empty_site": "Ni", "emptiest_Ni_site_before_it_was_emptied": {"height_A": -1.28, "neighbours_A": {"Al": [2.36, 2.4, 2.44, 2.45, 2.51, 2.64], "Ta": [2.48], "Ni": [2.71, 2.76, 2.84]}, "next_atom_beyond_those_A": 3.03, "Voronoi_volume_A3": 12.7}, "nearest_atom_to_that_site_now_A": 1.81, "over_the_lowest_form_eV": {"r²SCAN": 0.0}}, {"form": "B", "antisites": ["Ni on Al, 2.4 Å from the empty site"], "element_of_the_empty_site": "Ni", "emptiest_Ni_site_before_it_was_emptied": {"height_A": -1.25, "neighbours_A": {"Al": [2.38, 2.41, 2.46, 2.47, 2.56, 2.61], "Ta": [2.47], "Ni": [2.71, 2.76, 2.81]}, "next_atom_beyond_those_A": 3.08, "Voronoi_volume_A3": 12.8}, "nearest_atom_to_that_site_now_A": 1.84, "over_the_lowest_form_eV": {"r²SCAN": 0.05}}, {"form": "C", "antisites": ["Ni on Al, 2.6 Å from the empty site"], "element_of_the_empty_site": "Ni", "emptiest_Ni_site_before_it_was_emptied": {"height_A": -1.25, "neighbours_A": {"Al": [2.38, 2.41, 2.46, 2.47, 2.56, 2.61], "Ta": [2.47], "Ni": [2.71, 2.76, 2.81]}, "next_atom_beyond_those_A": 3.08, "Voronoi_volume_A3": 12.8}, "nearest_atom_to_that_site_now_A": 2.04, "over_the_lowest_form_eV": {"r²SCAN": 0.14}}, {"form": "D", "antisites": ["Ni on Al, 2.4 Å from the empty site"], "element_of_the_empty_site": "Ni", "emptiest_Ni_site_before_it_was_emptied": {"height_A": -1.28, "neighbours_A": {"Al": [2.36, 2.4, 2.44, 2.45, 2.51, 2.64], "Ta": [2.48], "Ni": [2.71, 2.76, 2.84]}, "next_atom_beyond_those_A": 3.03, "Voronoi_volume_A3": 12.7}, "nearest_atom_to_that_site_now_A": 1.76, "over_the_lowest_form_eV": {"r²SCAN": 0.32}}, {"form": "E", "antisites": ["Ni on Al, 2.4 Å from the empty site"], "element_of_the_empty_site": "Ni", "emptiest_Ni_site_before_it_was_emptied": {"height_A": -3.33, "neighbours_A": {"Al": [2.37, 2.41, 2.45, 2.46, 2.46, 2.48, 2.53, 2.55], "Ni": [2.76, 2.77, 2.81, 2.85]}, "next_atom_beyond_those_A": 3.08, "Voronoi_volume_A3": 11.6}, "nearest_atom_to_that_site_now_A": 2.31, "over_the_lowest_form_eV": {"r²SCAN": 0.35}}, {"form": "F", "antisites": ["Ni on Al, 4.8 Å from the empty site"], "element_of_the_empty_site": "Ni", "emptiest_Ni_site_before_it_was_emptied": {"height_A": -3.3, "neighbours_A": {"Al": [2.39, 2.44, 2.45, 2.46, 2.46, 2.48, 2.5, 2.54], "Ni": [2.74, 2.81, 2.85, 2.89]}, "next_atom_beyond_those_A": 3.03, "Voronoi_volume_A3": 11.7}, "nearest_atom_to_that_site_now_A": 2.3, "over_the_lowest_form_eV": {"r²SCAN": 0.43}}, {"form": "G", "emptiest_Al_site_before_it_was_emptied": {"height_A": -1.54, "neighbours_A": {"Ni": [2.33, 2.34, 2.36, 2.37, 2.39, 2.41], "Ta": [2.63], "Al": [2.66, 2.69, 2.84, 2.88]}, "next_atom_beyond_those_A": 3.77, "Voronoi_volume_A3": 11.6}, "nearest_atom_to_that_site_now_A": 2.12, "over_the_lowest_form_eV": {"r²SCAN": 0.64}}, {"form": "H", "antisites": ["Ni on Al, 2.4 Å from the empty site"], "element_of_the_empty_site": "Ni", "emptiest_Ni_site_before_it_was_emptied": {"height_A": -1.28, "neighbours_A": {"Al": [2.36, 2.4, 2.44, 2.45, 2.51, 2.64], "Ta": [2.48], "Ni": [2.71, 2.76, 2.84]}, "next_atom_beyond_those_A": 3.03, "Voronoi_volume_A3": 12.7}, "nearest_atom_to_that_site_now_A": 1.9, "over_the_lowest_form_eV": {"r²SCAN": 0.71}}, {"form": "I", "emptiest_Al_site_before_it_was_emptied": {"height_A": -1.29, "neighbours_A": {"Ni": [2.37, 2.4, 2.53, 2.53, 2.6, 2.61], "Al": [2.59, 2.79, 2.82, 2.9], "Ta": [2.65]}, "next_atom_beyond_those_A": 3.15, "Voronoi_volume_A3": 13.1}, "nearest_atom_to_that_site_now_A": 2.16, "over_the_lowest_form_eV": {"r²SCAN": 0.94}}, {"form": "J", "emptiest_Al_site_before_it_was_emptied": {"height_A": -3.26, "neighbours_A": {"Ni": [2.45, 2.46, 2.47, 2.47, 2.48, 2.53, 2.53, 2.63], "Al": [2.69, 2.78, 2.85, 2.86, 2.9, 3.03]}, "next_atom_beyond_those_A": 3.82, "Voronoi_volume_A3": 11.9}, "nearest_atom_to_that_site_now_A": 2.29, "over_the_lowest_form_eV": {"r²SCAN": 1.54}}, {"form": "K", "emptiest_Al_site_before_it_was_emptied": {"height_A": -3.17, "neighbours_A": {"Ni": [2.46, 2.46, 2.49, 2.49, 2.49, 2.49, 2.66, 2.83], "Al": [2.65, 2.71, 2.79, 2.89, 2.95, 2.96]}, "next_atom_beyond_those_A": 3.86, "Voronoi_volume_A3": 12.2}, "nearest_atom_to_that_site_now_A": 2.44, "over_the_lowest_form_eV": {"r²SCAN": 1.56}}, {"form": "L", "emptiest_Al_site_before_it_was_emptied": {"height_A": -1.16, "neighbours_A": {"Ni": [2.41, 2.42, 2.47, 2.48, 2.53, 2.74], "Al": [2.71, 2.83, 2.94], "Ta": [2.77, 2.84]}, "next_atom_beyond_those_A": 3.02, "Voronoi_volume_A3": 13.2}, "nearest_atom_to_that_site_now_A": 1.24, "host_atoms_well_off_their_sites": 1, "over_the_lowest_form_eV": {"r²SCAN": 1.77}}, {"form": "M", "emptiest_Al_site_before_it_was_emptied": {"height_A": -3.23, "neighbours_A": {"Ni": [2.44, 2.44, 2.44, 2.46, 2.48, 2.49, 2.5, 2.54], "Al": [2.78, 2.8, 2.85, 2.88, 2.93, 3.12]}, "next_atom_beyond_those_A": 3.84, "Voronoi_volume_A3": 11.7}, "nearest_atom_to_that_site_now_A": 2.36, "over_the_lowest_form_eV": {"r²SCAN": 1.79}}], "main_hops": [{"hop": 1, "between_forms": ["G", "J"], "atoms_that_move_A": [["Al", 2.47]], "Al_at_the_top": {"height_A": -2.23, "neighbours_A": {"Ni": [2.22, 2.23, 2.28, 2.35]}, "next_atom_beyond_those_A": 2.94, "Voronoi_volume_A3": 14.8}, "top_over_its_two_ends_eV": {"r²SCAN": [1.48, 0.58]}, "top_over_the_lowest_form_eV": {"r²SCAN": 2.12}}, {"hop": 2, "between_forms": ["L", "I"], "atoms_that_move_A": [["Al", 2.75], ["Al", 2.14], ["Ni", 1.23]], "Al_at_the_top": {"height_A": -1.16, "neighbours_A": {"Ni": [2.33, 2.38, 2.44, 2.48, 2.7], "Ta": [2.65], "Al": [2.88]}, "next_atom_beyond_those_A": 2.95, "Voronoi_volume_A3": 15.1}, "top_over_its_two_ends_eV": {"r²SCAN": [0.64, 1.47]}, "top_over_the_lowest_form_eV": {"r²SCAN": 2.41}}, {"hop": 3, "between_forms": ["L", "K"], "atoms_that_move_A": [["Al", 2.51], ["Ni", 1.33]], "Al_at_the_top": {"height_A": -2.17, "neighbours_A": {"Ni": [2.34, 2.34, 2.35, 2.36], "Al": [2.65]}, "next_atom_beyond_those_A": 3.0, "Voronoi_volume_A3": 15.2}, "top_over_its_two_ends_eV": {"r²SCAN": [0.72, 0.94]}, "top_over_the_lowest_form_eV": {"r²SCAN": 2.5}}, {"hop": 4, "between_forms": ["M", "J"], "atoms_that_move_A": [["Al", 2.62]], "Al_at_the_top": {"height_A": -3.12, "neighbours_A": {"Ni": [2.29, 2.33, 2.33, 2.35]}, "next_atom_beyond_those_A": 2.8, "Voronoi_volume_A3": 15.5}, "top_over_its_two_ends_eV": {"r²SCAN": [0.83, 1.08]}, "top_over_the_lowest_form_eV": {"r²SCAN": 2.62}}], "lowest_route_along_[001]": {"hops_in_a_repeat": 10, "repeat_A": {"[001]": 5.73, "[1-10]": 12.15}, "highest_hop": 4, "migration_barrier_eV": {"r²SCAN": 2.62, "PBEsol": 2.54, "RPBE": 2.22}}, "lowest_route_along_[1-10]": {"hops_in_a_repeat": 10, "repeat_A": {"[001]": 5.73, "[1-10]": 12.15}, "highest_hop": 4, "migration_barrier_eV": {"r²SCAN": 2.62, "PBEsol": 2.54, "RPBE": 2.22}}}], "result": {"in the perfect crystal": {"migration_barrier_eV": {"r²SCAN": 1.99, "PBEsol": 1.91, "RPBE": 1.65}}, "along [001]": {"migration_barrier_eV": {"r²SCAN": 2.62, "PBEsol": 2.54, "RPBE": 2.22}}, "along [1-10]": {"migration_barrier_eV": {"r²SCAN": 2.62, "PBEsol": 2.54, "RPBE": 2.22}}, "segregation_energy_eV_negative_if_bound": {"r²SCAN": -1.34, "PBEsol": -1.27, "RPBE": -1.15}, "easiest_top_over_the_lowest_state_in_the_perfect_crystal_eV": {"r²SCAN": 1.28, "PBEsol": 1.27, "RPBE": 1.07}, "easiest_direction_less_the_perfect_crystal_eV": {"r²SCAN": 0.63, "PBEsol": 0.64, "RPBE": 0.57}, "agreement": "The methods agree on the sign. In r²SCAN, PBEsol and RPBE the migration barrier is higher along the interface. They span 0.07 eV, or 11% of the largest.", "with_the_segregation_energy_counted": {"about": "That difference plus the segregation energy is the change in the activation energy of the flux that this defect carries, while it's dilute and in equilibrium with the perfect crystal. A strongly bound one soon fills its sites, and then gains less. Another defect may carry more.", "easiest_direction_less_the_perfect_crystal_eV": {"r²SCAN": -0.71, "PBEsol": -0.64, "RPBE": -0.58}, "agreement": "The methods agree on the sign. In r²SCAN, PBEsol and RPBE that flux has a lower activation energy along the interface. They span 0.13 eV, or 18% of the largest."}, "log10_rates": {"about": "The common logarithm of (kT/h) exp(−E/kT), per second, with that migration barrier as E. The prefactor is assumed, and entropies and correlation are left out, so it may be off by a few powers of ten. It's for a defect that is already there.", "at_100_C": {"easiest direction": {"r²SCAN": -22.5, "PBEsol": -21.4, "RPBE": -17.1, "spread": 5.4}, "perfect crystal": {"r²SCAN": -14.0, "PBEsol": -12.9, "RPBE": -9.4, "spread": 4.6}}, "at_400_C": {"easiest direction": {"r²SCAN": -6.5, "PBEsol": -5.9, "RPBE": -3.5, "spread": 3.0}, "perfect crystal": {"r²SCAN": -1.8, "PBEsol": -1.2, "RPBE": 0.8, "spread": 2.6}}}}, "structures": {"of": "the Al vacancy, at the interface, relaxed in r²SCAN", "cell_A": [[-8.5906, 8.0993, 0.0], [-5.7271, -12.149, 0.0], [-0.0582, 0.4346, 23.472]], "interface_at_z_A": 11.74, "symbols": "Ni Ni Ni Ni Ni Ni Ni Ni Ni Ni Ni Ni Ni N N N N N N N N N N N N N N N N N N N N Ta Ta Ta Ta Ta Ta Ta Ta Ta Ta Ta Ta Ta Ta Ta Ta Ta Ta Ta Ta Al Al Al Al Al Al Al Al Al Al Al Al Al Ni Ni Ni Ni Ni Ni Ni Ni Ni Ni Ni Ni Ni Ni Ni Ni Ni Ni Ni Ni Ni Ni Ni Ni Ni Ni Ni Ni Ni Ni Ni Ni Ni Ni Ni Ni Ni Ni Ni Ni Ni Ni Ni Ni Ni Ni Ni Ni Ni Ni Ni Ni Ni Ni Ni Ni Ni Ni Ni Ni Ni Ni Ni Ni Ni Ta Ta Ta Ta Ta Ta Ta Ta Ta Ta Ta Ta Ta Ta Ta Ta Ta Ta Ta Ta N N N N N N N N N N N N N N N N N N N N Ta Ta Ta Ta Ta Ta Ta Ta Ta Ta Ta Ta Ta Ta Ta Ta Ta Ta Ta Ta N N N N N N N N N N N N N N N N N N N N Ta Ta Ta Ta Ta Ta Ta Ta Ta Ta Ta Ta Ta Ta Ta Ta Ta Ta Ta Ta Al Al Al Al Al Al Al Al Al Al Al Al Al Al Al Al Al Al Al Al Al Al Al Al Al Al Al Al Al Al Al Al Al Al Al Al Al Al Al Al Al Al Al Al Al Al Al Al Al Al Al Al Al Al Al Al Al Al Al Al Al Al Al Al", "lowest_form_A": [[2.24, 0.24, 0.31], [2.59, 3.9, 0.33], [5.13, -3.79, 0.32], [5.72, 0.19, 0.23], [5.4, 4.26, 0.3], [5.15, 8.22, 0.25], [7.6, -4.04, 0.21], [8.22, -0.26, 0.26], [8.16, 4.39, 0.48], [8.35, 8.36, 0.34], [10.76, -0.13, 0.26], [10.86, 3.87, 0.51], [13.75, 3.96, 0.28], [4.22, 6.55, 20.05], [7.08, 7.33, 20.07], [3.52, 3.7, 20.08], [6.37, 4.5, 20.1], [9.24, 5.31, 20.11], [2.79, 0.86, 20.07], [5.66, 1.66, 20.1], [8.54, 2.48, 20.09], [11.43, 3.31, 20.09], [7.81, 10.17, 20.08], [4.94, -1.16, 20.11], [7.82, -0.34, 20.09], [10.7, 0.48, 20.05], [4.97, 9.37, 20.08], [9.96, 8.14, 20.08], [7.13, -3.19, 20.1], [9.97, -2.36, 20.05], [12.12, 6.14, 20.08], [9.26, -5.2, 20.05], [5.68, 12.22, 20.07], [3.76, 8.17, 21.52], [6.63, 8.91, 21.55], [3.02, 5.34, 21.52], [5.82, 6.12, 21.52], [8.69, 6.94, 21.54], [2.3, 2.49, 21.53], [5.16, 3.28, 21.54], [8.04, 4.05, 21.6], [10.93, 4.97, 21.6], [1.61, -0.35, 21.52], [4.39, 0.44, 21.56], [7.35, 1.25, 21.55], [10.27, 2.1, 21.53], [13.14, 2.91, 21.53], [3.75, -2.44, 21.5], [6.64, -1.56, 21.6], [9.51, -0.69, 21.48], [5.93, -4.38, 21.54], [8.85, -3.58, 21.54], [8.06, -6.39, 21.52], [3.98, 1.94, 0.38], [3.86, 6.14, 0.37], [6.63, -1.96, 0.76], [6.76, 2.29, 0.41], [6.88, 6.43, 0.41], [6.65, 10.15, 0.38], [9.5, -2.37, 0.36], [9.32, 2.02, 0.49], [9.72, 6.19, 0.52], [3.87, -1.6, 0.38], [12.14, 1.88, 0.44], [12.32, 5.94, 0.4], [9.38, -5.87, 0.36], [2.38, 2.1, 2.35], [10.93, -2.02, 2.36], [5.19, -1.91, 2.59], [5.35, 2.15, 2.44], [5.3, 6.19, 2.38], [5.19, 10.18, 2.38], [8.15, -1.99, 2.55], [8.1, 2.15, 2.55], [8.18, 6.21, 2.5], [2.43, -1.87, 2.38], [10.86, 2.07, 2.52], [10.99, 6.13, 2.53], [8.02, -6.04, 2.42], [2.39, 4.15, 4.41], [10.96, 0.13, 4.44], [5.25, 0.11, 4.5], [5.26, 4.17, 4.46], [5.25, 8.22, 4.38], [13.82, 4.14, 4.41], [8.1, 0.09, 4.51], [8.11, 4.18, 4.55], [8.13, 8.2, 4.45], [2.37, 0.14, 4.38], [10.98, 4.15, 4.53], [5.23, -3.92, 4.53], [8.1, -3.93, 4.48], [10.99, -1.86, 6.46], [11.01, 2.17, 6.52], [5.22, 2.15, 6.52], [5.25, 6.22, 6.47], [5.3, 10.26, 6.47], [8.14, -5.88, 6.51], [8.09, 2.18, 6.59], [8.12, 6.18, 6.56], [2.34, -1.87, 6.53], [2.34, 2.17, 6.49], [11.0, 6.23, 6.55], [5.21, -1.87, 6.6], [8.11, -1.87, 6.54], [10.96, 0.21, 8.4], [11.12, 4.26, 8.58], [5.15, 4.17, 8.52], [5.35, 8.25, 8.4], [13.89, 4.25, 8.39], [8.17, -3.79, 8.53], [8.09, 4.18, 8.61], [8.07, 8.18, 8.58], [2.27, 0.16, 8.39], [2.4, 4.22, 8.44], [5.26, -3.85, 8.59], [5.1, 0.16, 8.61], [8.15, 0.23, 8.61], [11.46, 2.36, 10.74], [11.11, 6.33, 10.66], [4.75, 6.17, 10.73], [5.42, 10.03, 10.74], [8.13, -5.44, 10.66], [8.38, -1.66, 10.62], [8.29, 5.99, 10.61], [7.94, 10.14, 10.74], [0.75, 0.37, 10.64], [10.92, -1.59, 10.57], [4.88, -1.62, 10.73], [5.16, 2.0, 10.65], [7.94, 2.31, 10.65], [3.76, 8.15, 12.82], [6.65, 9.01, 12.96], [3.04, 5.31, 12.84], [5.98, 6.13, 12.87], [8.76, 6.95, 12.91], [2.32, 2.46, 12.74], [5.2, 3.31, 12.88], [8.04, 4.11, 12.9], [10.9, 4.89, 12.88], [1.66, -0.37, 12.86], [4.53, 0.45, 12.88], [7.35, 1.27, 12.9], [10.13, 2.06, 12.88], [13.07, 2.86, 12.88], [3.76, -2.37, 12.93], [6.62, -1.62, 12.88], [9.47, -0.83, 12.9], [5.84, -4.43, 12.91], [8.66, -3.61, 12.88], [8.04, -6.47, 12.87], [4.25, 6.52, 14.3], [7.11, 7.35, 14.38], [3.51, 3.68, 14.3], [6.4, 4.51, 14.36], [9.25, 5.31, 14.35], [2.83, 0.86, 14.31], [5.68, 1.68, 14.34], [8.52, 2.48, 14.36], [11.38, 3.28, 14.34], [7.84, 10.18, 14.38], [4.97, -1.17, 14.36], [7.81, -0.37, 14.34], [10.67, 0.45, 14.32], [4.96, 9.37, 14.34], [9.96, 8.15, 14.39], [7.08, -3.2, 14.36], [9.96, -2.4, 14.33], [12.1, 6.11, 14.35], [9.24, -5.24, 14.3], [5.68, 12.18, 14.33], [3.76, 8.15, 15.74], [6.62, 8.96, 15.79], [3.04, 5.31, 15.74], [5.91, 6.13, 15.77], [8.77, 6.93, 15.79], [2.33, 2.48, 15.72], [5.19, 3.29, 15.76], [8.05, 4.1, 15.78], [10.92, 4.9, 15.77], [1.62, -0.35, 15.76], [4.48, 0.46, 15.76], [7.34, 1.26, 15.78], [10.2, 2.07, 15.76], [13.06, 2.88, 15.76], [3.76, -2.38, 15.79], [6.62, -1.57, 15.78], [9.49, -0.77, 15.76], [5.91, -4.41, 15.78], [8.77, -3.6, 15.75], [8.06, -6.44, 15.76], [4.23, 6.53, 17.19], [7.1, 7.33, 17.22], [3.52, 3.69, 17.19], [6.38, 4.5, 17.22], [9.25, 5.31, 17.23], [2.81, 0.87, 17.2], [5.67, 1.67, 17.22], [8.53, 2.48, 17.22], [11.4, 3.29, 17.21], [7.82, 10.18, 17.22], [4.96, -1.16, 17.22], [7.81, -0.36, 17.22], [10.68, 0.46, 17.2], [4.95, 9.36, 17.21], [9.96, 8.14, 17.23], [7.1, -3.19, 17.22], [9.97, -2.38, 17.19], [12.11, 6.12, 17.22], [9.26, -5.22, 17.19], [5.67, 12.2, 17.2], [3.76, 8.16, 18.63], [6.62, 8.96, 18.66], [3.04, 5.32, 18.63], [5.9, 6.12, 18.65], [8.77, 6.93, 18.67], [2.33, 2.49, 18.64], [5.19, 3.29, 18.66], [8.06, 4.1, 18.68], [10.92, 4.91, 18.67], [1.61, -0.35, 18.65], [4.47, 0.46, 18.66], [7.34, 1.27, 18.67], [10.21, 2.09, 18.66], [13.07, 2.9, 18.65], [3.76, -2.38, 18.66], [6.62, -1.57, 18.68], [9.49, -0.75, 18.63], [5.91, -4.4, 18.66], [8.78, -3.58, 18.64], [8.06, -6.42, 18.64], [3.87, 4.13, 2.38], [12.35, 0.03, 2.38], [6.73, 0.11, 2.48], [6.72, 4.2, 2.46], [6.72, 8.24, 2.38], [0.91, 0.08, 2.36], [9.51, 0.03, 2.42], [9.52, 4.15, 2.53], [9.57, 8.23, 2.46], [3.87, 0.15, 2.41], [12.36, 4.06, 2.43], [6.63, -3.99, 2.49], [9.5, -4.05, 2.4], [3.82, 6.18, 4.4], [12.41, 2.12, 4.46], [6.68, 2.14, 4.53], [6.69, 6.2, 4.47], [6.69, 10.24, 4.41], [0.94, 2.14, 4.42], [9.52, 2.14, 4.55], [9.56, 6.19, 4.54], [3.78, -1.89, 4.53], [3.81, 2.14, 4.44], [6.69, -5.96, 4.51], [6.66, -1.91, 4.54], [9.56, -1.92, 4.48], [3.85, 8.25, 6.44], [12.43, 4.21, 6.49], [6.66, 4.18, 6.54], [6.72, 8.22, 6.44], [0.94, 0.16, 6.39], [9.55, -3.89, 6.47], [9.57, 4.19, 6.58], [9.53, 8.24, 6.56], [3.78, 0.14, 6.48], [3.81, 4.19, 6.44], [6.68, -3.88, 6.54], [6.65, 0.15, 6.57], [9.52, 0.16, 6.49], [12.51, 2.24, 8.51], [6.76, -5.83, 8.58], [6.64, 6.15, 8.56], [6.67, 10.31, 8.63], [0.97, 2.19, 8.71], [9.58, -1.79, 8.51], [9.6, 6.21, 8.59], [3.71, -1.88, 8.61], [3.75, 2.15, 8.51], [3.8, 6.24, 8.47], [6.66, -1.77, 8.59], [6.62, 2.16, 8.59], [9.61, 2.25, 8.57], [12.66, 4.4, 10.55], [6.75, -3.49, 10.58], [6.66, 7.86, 10.58], [9.76, -3.73, 10.48], [9.64, 0.51, 10.58], [9.57, 8.25, 10.59], [3.25, 0.29, 10.52], [3.74, 3.99, 10.52], [3.87, 8.32, 10.2], [6.61, 0.06, 10.58], [6.5, 4.31, 10.58], [9.68, 4.03, 10.58]], "top_of_the_easiest_route_A": [[2.24, 0.24, 0.31], [2.59, 3.9, 0.33], [5.13, -3.79, 0.32], [5.72, 0.19, 0.23], [5.4, 4.26, 0.3], [5.15, 8.22, 0.25], [7.6, -4.04, 0.21], [8.22, -0.26, 0.26], [8.16, 4.39, 0.48], [8.35, 8.36, 0.34], [10.76, -0.13, 0.26], [10.86, 3.87, 0.51], [13.75, 3.96, 0.28], [4.22, 6.55, 20.05], [7.08, 7.33, 20.07], [3.52, 3.7, 20.08], [6.37, 4.5, 20.1], [9.24, 5.31, 20.11], [2.79, 0.86, 20.07], [5.66, 1.66, 20.1], [8.54, 2.48, 20.09], [11.43, 3.31, 20.09], [7.81, 10.17, 20.08], [4.94, -1.16, 20.11], [7.82, -0.34, 20.09], [10.7, 0.48, 20.05], [4.97, 9.37, 20.08], [9.96, 8.14, 20.08], [7.13, -3.19, 20.1], [9.97, -2.36, 20.05], [12.12, 6.14, 20.08], [9.26, -5.2, 20.05], [5.68, 12.22, 20.07], [3.76, 8.17, 21.52], [6.63, 8.91, 21.55], [3.02, 5.34, 21.52], [5.82, 6.12, 21.52], [8.69, 6.94, 21.54], [2.3, 2.49, 21.53], [5.16, 3.28, 21.54], [8.04, 4.05, 21.6], [10.93, 4.97, 21.6], [1.61, -0.35, 21.52], [4.39, 0.44, 21.56], [7.35, 1.25, 21.55], [10.27, 2.1, 21.53], [13.14, 2.91, 21.53], [3.75, -2.44, 21.5], [6.64, -1.56, 21.6], [9.51, -0.69, 21.48], [5.93, -4.38, 21.54], [8.85, -3.58, 21.54], [8.06, -6.39, 21.52], [3.98, 1.94, 0.38], [3.86, 6.14, 0.37], [6.63, -1.96, 0.76], [6.76, 2.29, 0.41], [6.88, 6.43, 0.41], [6.65, 10.15, 0.38], [9.5, -2.37, 0.36], [9.32, 2.02, 0.49], [9.72, 6.19, 0.52], [3.87, -1.6, 0.38], [12.14, 1.88, 0.44], [12.32, 5.94, 0.4], [9.38, -5.87, 0.36], [2.4, 2.07, 2.35], [10.94, -2.06, 2.33], [5.19, -1.96, 2.59], [5.35, 2.11, 2.43], [5.31, 6.17, 2.37], [5.2, 10.16, 2.38], [8.14, -2.04, 2.54], [8.08, 2.1, 2.54], [8.16, 6.19, 2.5], [2.44, -1.9, 2.38], [10.85, 2.03, 2.51], [10.97, 6.08, 2.54], [8.02, -6.08, 2.41], [2.42, 4.08, 4.39], [10.95, 0.07, 4.39], [5.26, 0.02, 4.5], [5.25, 4.1, 4.47], [5.25, 8.17, 4.37], [13.83, 4.08, 4.42], [8.09, 0.01, 4.49], [8.07, 4.12, 4.56], [8.11, 8.13, 4.47], [2.39, 0.08, 4.4], [10.94, 4.08, 4.52], [5.22, -4.0, 4.54], [8.12, -4.02, 4.46], [11.0, -1.9, 6.3], [10.96, 2.1, 6.48], [5.22, 2.04, 6.51], [5.19, 6.12, 6.47], [5.26, 10.16, 6.44], [8.15, -6.01, 6.43], [8.07, 2.08, 6.57], [8.06, 6.08, 6.59], [2.34, -2.01, 6.52], [2.42, 2.0, 6.43], [10.99, 6.14, 6.54], [5.24, -2.03, 6.59], [8.19, -2.0, 6.53], [10.86, 0.2, 8.35], [11.08, 4.14, 8.52], [5.12, 3.99, 8.54], [5.24, 8.09, 8.4], [13.81, 4.07, 8.41], [8.28, -3.97, 8.45], [8.04, 4.11, 8.62], [8.02, 8.0, 8.62], [2.29, -0.1, 8.47], [2.46, 3.68, 8.45], [5.3, -4.0, 8.57], [5.24, -0.09, 8.59], [8.17, 0.07, 8.54], [11.36, 2.14, 10.67], [11.13, 6.28, 10.64], [4.65, 6.0, 10.72], [5.23, 9.83, 10.66], [8.28, -5.8, 10.48], [8.28, -1.83, 10.55], [8.27, 5.95, 10.61], [7.78, 9.93, 10.7], [2.35, 1.71, 10.5], [10.7, -1.71, 10.9], [5.35, -2.01, 10.66], [5.19, 1.88, 10.69], [7.93, 2.31, 10.67], [3.77, 8.16, 12.81], [6.65, 9.02, 12.94], [3.08, 5.32, 12.9], [5.97, 6.13, 12.88], [8.74, 6.96, 12.9], [2.33, 2.55, 12.84], [5.2, 3.33, 12.91], [8.04, 4.12, 12.9], [10.89, 4.92, 12.89], [1.68, -0.33, 12.89], [4.54, 0.5, 12.9], [7.33, 1.28, 12.91], [10.13, 2.08, 12.86], [13.08, 2.86, 12.87], [3.77, -2.35, 12.88], [6.64, -1.6, 12.88], [9.45, -0.79, 12.95], [5.82, -4.39, 12.89], [8.72, -3.58, 12.87], [8.03, -6.47, 12.82], [4.26, 6.53, 14.32], [7.11, 7.36, 14.37], [3.53, 3.71, 14.36], [6.4, 4.52, 14.37], [9.25, 5.33, 14.35], [2.83, 0.89, 14.33], [5.68, 1.7, 14.37], [8.52, 2.49, 14.36], [11.38, 3.29, 14.32], [7.84, 10.2, 14.36], [4.97, -1.15, 14.34], [7.8, -0.35, 14.37], [10.67, 0.47, 14.32], [4.96, 9.38, 14.33], [9.95, 8.18, 14.36], [7.09, -3.19, 14.35], [9.97, -2.38, 14.35], [12.1, 6.13, 14.33], [9.24, -5.22, 14.32], [5.68, 12.2, 14.33], [3.76, 8.16, 15.74], [6.63, 8.98, 15.78], [3.05, 5.33, 15.76], [5.91, 6.14, 15.77], [8.77, 6.95, 15.78], [2.33, 2.49, 15.75], [5.2, 3.31, 15.78], [8.06, 4.11, 15.78], [10.92, 4.92, 15.77], [1.62, -0.34, 15.76], [4.48, 0.47, 15.77], [7.34, 1.28, 15.79], [10.2, 2.08, 15.76], [13.07, 2.9, 15.76], [3.76, -2.36, 15.78], [6.62, -1.56, 15.78], [9.49, -0.75, 15.78], [5.91, -4.4, 15.77], [8.77, -3.59, 15.76], [8.06, -6.42, 15.74], [4.24, 6.54, 17.2], [7.1, 7.35, 17.22], [3.52, 3.7, 17.21], [6.39, 4.51, 17.22], [9.25, 5.32, 17.23], [2.81, 0.87, 17.21], [5.67, 1.68, 17.23], [8.54, 2.49, 17.22], [11.4, 3.3, 17.21], [7.82, 10.19, 17.21], [4.96, -1.16, 17.22], [7.81, -0.35, 17.22], [10.69, 0.47, 17.2], [4.95, 9.38, 17.2], [9.96, 8.15, 17.22], [7.1, -3.18, 17.22], [9.96, -2.38, 17.2], [12.11, 6.13, 17.21], [9.25, -5.21, 17.2], [5.67, 12.21, 17.2], [3.76, 8.17, 18.64], [6.62, 8.97, 18.66], [3.04, 5.33, 18.64], [5.9, 6.13, 18.66], [8.77, 6.93, 18.67], [2.33, 2.49, 18.64], [5.19, 3.29, 18.66], [8.06, 4.1, 18.68], [10.92, 4.92, 18.67], [1.61, -0.35, 18.65], [4.47, 0.46, 18.66], [7.34, 1.27, 18.67], [10.21, 2.09, 18.66], [13.07, 2.9, 18.65], [3.76, -2.38, 18.66], [6.62, -1.56, 18.68], [9.49, -0.74, 18.64], [5.91, -4.4, 18.66], [8.77, -3.58, 18.65], [8.06, -6.42, 18.64], [3.89, 4.1, 2.37], [12.35, 0.0, 2.36], [6.72, 0.07, 2.48], [6.71, 4.17, 2.46], [6.72, 8.22, 2.38], [0.92, 0.05, 2.36], [9.5, -0.01, 2.4], [9.5, 4.11, 2.52], [9.56, 8.19, 2.47], [3.88, 0.12, 2.41], [12.36, 4.03, 2.43], [6.62, -4.04, 2.48], [9.5, -4.08, 2.4], [3.84, 6.13, 4.36], [12.39, 2.06, 4.44], [6.67, 2.06, 4.53], [6.66, 6.14, 4.49], [6.69, 10.18, 4.41], [0.96, 2.07, 4.4], [9.49, 2.07, 4.53], [9.53, 6.12, 4.55], [3.78, -1.98, 4.53], [3.84, 2.07, 4.42], [6.67, -6.04, 4.49], [6.68, -2.0, 4.55], [9.56, -2.0, 4.43], [3.8, 8.15, 6.44], [12.41, 4.11, 6.46], [6.62, 4.08, 6.56], [6.67, 8.11, 6.46], [0.95, 0.02, 6.42], [9.64, -3.99, 6.46], [9.52, 4.11, 6.57], [9.51, 8.11, 6.57], [3.81, -0.02, 6.5], [3.79, 4.12, 6.48], [6.72, -4.0, 6.52], [6.68, 0.01, 6.55], [9.51, 0.05, 6.45], [12.44, 2.08, 8.48], [6.76, -5.96, 8.52], [6.51, 6.02, 8.56], [6.62, 10.06, 8.54], [0.94, 1.95, 8.44], [9.59, 6.1, 8.59], [3.75, -2.1, 8.57], [3.85, 1.83, 8.55], [2.36, 5.96, 8.62], [6.79, -1.98, 8.56], [6.64, 2.03, 8.59], [9.54, 2.17, 8.57], [12.45, 4.27, 10.54], [6.94, -3.83, 10.51], [6.52, 7.72, 10.59], [0.71, -0.09, 10.46], [9.75, -3.92, 10.41], [9.52, 0.43, 10.57], [9.58, 8.17, 10.57], [3.58, -0.33, 10.55], [3.72, 3.82, 10.56], [3.68, 8.04, 10.14], [6.7, 0.01, 10.57], [6.46, 4.26, 10.59], [9.67, 3.98, 10.58]]}, "notes_on_the_results": {"doubts": ["For the Al vacancy, at the interface: in this narrow cell it can travel through its periodic image, by a closed row of displaced atoms or by leaving a part of itself behind, which is no lone defect's route. Such forms, and the hops whose proposed paths do so, were set aside. "]}, "run_times": ["search for forms and paths on the learned potential PET-MAD, 2 runs (295 atoms): 3,407 to 13,863 s each on 16 vCPUs (AMD EPYC, Intel Xeon).", "r²SCAN relaxations of forms, paths and saddles in the DFT code, 41 runs (295 atoms): 347 to 9,276 s each on 16 vCPUs (AMD EPYC, AMD EPYC 9755, Intel Xeon, Intel Xeon 6975P-C).", "search for forms and paths on the learned potential PET-MAD, 12 runs (127 to 295 atoms): 6 to 2,083 s each on 8 vCPUs (AMD EPYC, Intel Xeon).", "r²SCAN single point, with a search for lower electronic states, in the DFT code, 17 runs (295 atoms): 93 to 108 s each on one H100.", "PBEsol stresses of the perfect crystal, for its lattice, in the DFT code (2 atoms): 5 s on 16 vCPUs (AMD EPYC).", "PBEsol single point, with a search for lower electronic states, in the DFT code, 3 runs (295 atoms): 44 s each on one H100.", "RPBE stresses of the perfect crystal, for its lattice, in the DFT code (2 atoms): 7 s on 16 vCPUs (AMD EPYC).", "RPBE single point, with a search for lower electronic states, in the DFT code, 3 runs (295 atoms): 47 to 48 s each on one H100.", "r²SCAN single point, with a search for lower electronic states, in the DFT code, 11 runs (127 to 296 atoms): 31 to 91 s each on one H200.", "PBEsol single point, with a search for lower electronic states, in the DFT code, 4 runs (127 to 296 atoms): 17 to 43 s each on one H200.", "RPBE single point, with a search for lower electronic states, in the DFT code, 4 runs (127 to 296 atoms): 18 to 45 s each on one H200.", "r²SCAN relaxations of forms, paths and saddles in the DFT code, 6 runs (127 atoms): 164 to 585 s each on 8 vCPUs (AMD EPYC, Intel Xeon)."]}